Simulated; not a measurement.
{"capacitor": "A film of wurtzite Al₀.₆₇Sc₀.₃₃N (0001), 8 cation planes thick, at the polar bulk's lattice, between Pt(111) electrodes, polarised upwards, with one added H atom in the top electrode", "model": "It's a periodic stack at 0 K, which starts as one domain with abrupt, coherent interfaces, though the search may move their outermost anions. One slab of the electrode joins the film's top to the next image's bottom, which shorts the capacitor. The cell's area is 55.3 Å², each plane has 6 of the film's cations, and the electrodes are strained onto it. The alloy is one ordered arrangement, with the same composition in every layer, and its rarer cations in zigzag chains of neighbours across the film, so its gap can differ from a random alloy's. Unless a change is named, the film starts stoichiometric, in whole bilayers. Polarisation is counted from the flat, layered form's, so it points to the metal-polar face.", "method": "Plane-wave PAW DFT in VASP 6.6.1 at 520 eV, with 3 irreducible k-points, Gaussian smearing of 0.15 eV and no spin. For each face the learned potential PET-MAD proposed structures, from a basin-hopping search of the registry and the outermost atoms' places, at one orientation of the electrode. Where it found several low ones, they were ranked by three DFT steps each, in a film of 6 cation planes whose middle was held as in the bulk. The whole stack's atoms and its third cell vector were then relaxed in r²SCAN+rVV10, with PET-MAD proposing the steps. Every other method is a single point on that structure. In that relaxed stack PET-MAD tried 24 places for the atom. After three DFT steps its best starts had 0.00 eV and -0.04 eV (where the defect left its sort of site) over the one that was relaxed in r²SCAN+rVV10, as a neutral cell. The defect repeats every 55 Å² (1.8×10¹⁴ cm⁻²), with its nearest image 5.6 Å away. A defect can trade electrons with the electrodes, and a charged one is then a sheet of charge, which can cost more than a dilute one would. The H comes from H₂ at 0 K, with no zero-point energy or correction of the molecule's binding. Where atoms took each other's sites, the defect is given where it ended. The bands' shifts are those of the electrostatic potential at the cations. A barrier is the distance from the Fermi level to the film's band edge, extrapolated to its outermost cations along the straight line of the electrostatic potential at its middle's atoms, whose slope is the field. In a polar (001) fluorite that line is fitted with a tail from each face, which falls to 31% a plane, so its field is the one that the middle would have without the faces' distortions. r²SCAN+rVV10's edges are those of a crystal that repeats the film's middle, on a Γ-centred mesh and without spin–orbit coupling. A layer's offset is null where it lacks a fifth or more of the bulk's anions.", "known_errors": "These energies have no measured values to be checked against. Faces of nearly the same energy can have very different barriers, and the search can miss a lower one. Between HfO₂, Hf₀.₅Zr₀.₅O₂ and ZrO₂ on one electrode, beyond the usual shift between those films, 30% of the barriers differed by over 0.25 eV (14% of their mean), and the worst by 2.5 eV, which can reverse the change on switching. So such a difference may come from the face that was found, and not from the film or electrode.", "the_film's_bulk": {"lattice": "stress-free", "atoms_in_its_cell": 12, "that_cell's_r²SCAN+rVV10_edges_A": [5.636, 5.657, 4.96], "angles_deg": [90.0, 90.0, 119.9], "gaps_eV": {"r²SCAN+rVV10": 3.28, "PBEsol": 2.8, "LDA": 2.75, "RPBE": 2.94, "TASK": 3.93, "HSE06": 4.2}, "the_polar_phase's_r²SCAN+rVV10_polarisation_across_the_film_uC_per_cm2": 106.3, "its_PBEsol_optical_permittivity": 5.7}, "the_electrodes": {"crystal": "fcc Pt", "face": "Pt(111)", "r²SCAN+rVV10_bulk_a_b_c_A": [3.935, 3.935, 3.935], "principal_strains_to_fit_the_film_percent": [1.8, 1.3], "atomic_planes": 5, "atoms_in_its_first_plane": {"Pt": 8}}, "energy_to_make_it_eV": {"r²SCAN+rVV10": 0.1, "PBEsol": -0.02, "LDA": -0.22, "RPBE": 0.42, "the_methods_agree_in_sign": "no", "PBEsol_on_a_finer_k-mesh": 0.0, "r²SCAN+rVV10_with_spin": 0.11}, "without_the_defect": {"outcome": "It stays polar, with 102% of the bulk's polarisation across its middle.", "r²SCAN+rVV10_barriers_at_the_bottom_and_top_eV": {"for_electrons": [1.89, 2.22], "for_holes": [1.45, 1.12]}, "r²SCAN+rVV10_upward_field_MV_per_cm": 1.9}, "r²SCAN+rVV10_surroundings": {"the_moved_or_added_atom": {"height_above_the_bottom_cation_plane_A": 21.18, "its_nearest_atoms_A": "Pt 1.69; Pt 1.93; Pt 1.93; Pt 1.95", "Bader_charge_e": -0.02, "depth_past_the_electrode's_first_plane_of_metal_A": 1.35}, "electrons_that_the_electrode's_own_atoms_gain_at_the_bottom_and_top_by_Bader": [0.0, 0.03], "cation_planes_from_the_bottom": {"height_A": [0.0, 2.51, 5.0, 7.48, 9.97, 12.45, 14.93, 17.47], "cations'_offset_above_their_layer's_anions_A": [0.44, 0.52, 0.51, 0.51, 0.51, 0.51, 0.51, 0.56], "that_offset_in_the_bulk_A": [0.5, 0.5, 0.5, 0.5, 0.5, 0.5, 0.5, 0.5], "states_at_the_Fermi_level_per_eV_and_cation": [0.02, 0.0025, 0.00031, 8.6e-05, 0.0003, 0.00071, 0.0088, 0.016], "cations'_mean_Bader_charge_e": [2.23, 2.23, 2.23, 2.23, 2.23, 2.23, 2.23, 2.19], "that_offset_without_the_defect_A": [0.44, 0.52, 0.52, 0.51, 0.51, 0.51, 0.51, 0.56], "the_defect's_shift_of_the_bands_against_the_Fermi_level_eV": [-0.01, -0.03, -0.05, -0.06, -0.07, -0.1, -0.13, -0.08]}}, "r²SCAN+rVV10_structure": {"formula": "Sc16N48Al32Pt40H1", "cell_A": [[5.636, 0.0, 0.0], [0.0, 9.81, 0.0], [1.529, -0.792, 31.491]], "only_these_atoms_are_printed": "those within 4.5 Å of the defect", "atoms_x_y_z_A": "N 5.51 0.03 17.08; Sc 2.02 0.03 17.42; Al 4.72 8.12 17.47; Al 4.72 1.74 17.48; Pt 0.06 0.05 19.49; Pt 1.54 2.53 19.85; Pt 1.53 7.39 19.85; Pt 4.34 2.52 19.86; Pt 4.34 7.39 19.86; Pt 2.91 0.05 19.93; H 0.14 0.08 21.18; Pt 0.12 1.73 22.17; Pt 1.55 9.03 22.18; Pt 4.34 9.02 22.18; Pt 2.94 1.70 22.18; Pt 2.93 6.58 22.18; Pt 4.34 4.15 22.19; Pt 0.12 6.60 22.20; Pt 1.55 4.14 22.21; Pt 4.36 0.87 24.41; Pt 0.15 8.24 24.42; Pt 1.53 0.90 24.43"}, "run_times": ["r²SCAN+rVV10 relaxation of the film's bulk crystal in VASP (12 atoms): 1,844 s on 32 vCPUs (AMD EPYC).", "r²SCAN+rVV10, PBEsol, LDA, RPBE, TASK band edges of the film's bulk crystal in VASP (12 atoms): 82 s on 32 vCPUs (Intel Xeon).", "HSE06 band edges of the film's bulk crystal in VASP (12 atoms): 927 s on 32 vCPUs (AMD EPYC).", "r²SCAN+rVV10 Berry phases and PBEsol optical permittivity of the film's bulk crystal in VASP (12 atoms): 672 s on 32 vCPUs (AMD EPYC).", "r²SCAN+rVV10 relaxation of an electrode's bulk crystal in VASP (4 atoms): 309 s on 16 vCPUs (AMD EPYC).", "r²SCAN+rVV10 relaxation and single points of a molecule in VASP (2 atoms): 117 s on 16 vCPUs (AMD EPYC).", "search for an interface's structure with the learned potential PET-MAD, 2 runs (88 atoms): 387 to 503 s each on 32 vCPUs (AMD EPYC, Intel Xeon).", "first relaxation of a capacitor with the learned potential PET-MAD, 7 runs (112 to 136 atoms): 14 to 24 s each on 8 vCPUs (AMD EPYC).", "r²SCAN+rVV10 relaxation of a capacitor in VASP, with steps from PET-MAD, 9 runs (112 to 137 atoms): 1,285 to 2,567 s each on 32 vCPUs (AMD EPYC, Intel Xeon).", "search for a defect's site with the learned potential PET-MAD (136 atoms): 86 s on 32 vCPUs (AMD EPYC).", "r²SCAN+rVV10 single point of a capacitor in VASP, with Bader charges by critic2, 2 runs (136 to 137 atoms): 644 to 1,056 s each on 32 vCPUs (AMD EPYC).", "PBEsol, LDA, RPBE single points of a capacitor in VASP, 2 runs (136 to 137 atoms): 996 to 1,170 s each on 32 vCPUs (Intel Xeon).", "PBEsol single point of a capacitor in VASP, 2 runs (136 to 137 atoms): 879 to 1,068 s each on 32 vCPUs (AMD EPYC).", "r²SCAN+rVV10 single point of a capacitor with spin in VASP, 2 runs (136 to 137 atoms): 2,476 to 4,445 s each on 32 vCPUs (Intel Xeon).", "TASK single point of a capacitor in VASP (136 atoms): 928 s on 32 vCPUs (Intel Xeon).", "r²SCAN+rVV10 band edges and Berry phase of a crystal that repeats the film's middle in VASP (12 atoms): 83 s on 32 vCPUs (AMD EPYC)."]}